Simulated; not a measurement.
{"series": "A film of a wurtzite-type crystal (0001), 8 cation planes thick, at the polar bulk's lattice, between Al(111) electrodes, polarised upwards, with one N vacancy in the layer of cation plane 4", "what_changes": "the film", "about": "These values are gathered from the members' own records, and the series may have further members that aren't given here. A pair of members is compared in the methods that have both. The methods disagree on it if two put it in opposite orders, each by more than any stated margin, and it's otherwise too close to tell if one is within that margin. Signs are counted likewise. A percentage is null where the mean size is within the margin. Agreement between methods doesn't show that they're right.", "quantities": [{"quantity": "the energy to make the defect, in eV, against half of N₂", "methods_and_checks": ["Each is a shorted, periodic stack at 0 K, relaxed in r²SCAN+rVV10 in VASP from one domain, with interfaces that the learned potential PET-MAD proposed. The other methods are single points on that structure. The electrodes are strained onto the film, by amounts and in cells that can differ between members. An alloy is one ordered arrangement. A stack with an electrode of pure Fe, Co or Ni has collinear spin, and any other has no spin, even if it's magnetic. A defect can trade electrons with the electrodes, and a charged one is then a sheet of charge, which can cost more than a dilute one would. These energies have no measured values to be checked against. Faces of nearly the same energy can have very different barriers, and the search can miss a lower one. Between HfO₂, Hf₀.₅Zr₀.₅O₂ and ZrO₂ on one electrode, beyond the usual shift between those films, 30% of the barriers differed by over 0.25 eV (14% of their mean), and the worst by 2.5 eV, which can reverse the change on switching. So such a difference may come from the face that was found, and not from the film or electrode."], "members": [{"member": "AlN", "note": "There is one in 58 Å², and the emptied site is 6.9 Å above the bottom cation plane. Its cell has 58 Å², with an electrode strained by up to 3%. It has doubts on a distorted electrode.", "r²SCAN+rVV10": 6.02, "PBEsol": 5.3, "LDA": 5.81, "RPBE": 4.78}, {"member": "Al₀.₆₇Sc₀.₃₃N", "note": "There is one in 55 Å², and the emptied site is 6.8 Å above the bottom cation plane. Its cell has 55 Å², with an electrode strained by up to 1%. It has doubts on a distorted electrode.", "r²SCAN+rVV10": 4.96, "PBEsol": 4.41, "LDA": 4.84, "RPBE": 3.93}], "agreement": {"margin": 0.05, "all methods": {"on_each_member's_sign": {"agree": 2, "disagree": 0}, "on_each_pair's_order": {"agree": 1, "disagree": 0}}, "PBEsol against r²SCAN+rVV10": {"on_each_member's_sign": {"agree": 2, "disagree": 0}, "on_each_pair's_order": {"agree": 1, "disagree": 0}, "mean_difference": -0.635, "mean_absolute_difference_as_percent_of_the_mean_size": 11.6, "mean_absolute_difference_in_changes_between_members_as_percent_of_their_mean_size": 16.0}, "LDA against r²SCAN+rVV10": {"on_each_member's_sign": {"agree": 2, "disagree": 0}, "on_each_pair's_order": {"agree": 1, "disagree": 0}, "mean_difference": -0.165, "mean_absolute_difference_as_percent_of_the_mean_size": 3.0, "mean_absolute_difference_in_changes_between_members_as_percent_of_their_mean_size": 8.5}, "RPBE against r²SCAN+rVV10": {"on_each_member's_sign": {"agree": 2, "disagree": 0}, "on_each_pair's_order": {"agree": 1, "disagree": 0}, "mean_difference": -1.13, "mean_absolute_difference_as_percent_of_the_mean_size": 20.7, "mean_absolute_difference_in_changes_between_members_as_percent_of_their_mean_size": 19.8}}}]}